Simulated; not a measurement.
{"series": "Local modes of H_i in monoclinic ZrO₂, by charge", "what_changes": "the charge", "about": "These values are gathered from the members' own records, and the series may have further members that aren't given here. A pair of members is compared in the methods that have both. The methods disagree on it if two put it in opposite orders, each by more than any stated margin, and it's otherwise too close to tell if one is within that margin. Signs are counted likewise. A percentage is null where the mean size is within the margin. Agreement between methods doesn't show that they're right.", "quantities": [{"quantity": "the harmonic wavenumber of the highest local vibrational mode of the defect's light atoms and their neighbours, in cm⁻¹", "methods_and_checks": ["Plane-wave PAW DFT in VASP, by finite displacements, in cells of 64 to 224 sites. Each method relaxes the defect itself, on one fixed lattice. A mode counts as local only outside the host's phonon bands, so a defect with none may still vibrate faster than one whose mode lies in a gap between them. Another method's value is for the mode that is highest in r²SCAN, though it may not be that method's own highest. It's r²SCAN's value times their ratio, which may be from a smaller cell or fewer k-points. A small v is a vacancy. For modes of H, r²SCAN passed a check against 43 measured lines, mostly stretches, in Si, Ge, III–V and II–VI compounds and oxides. Taking the anharmonic fundamental where one is given, it was 3.3% off on average and 12% at worst, and its changes between defects in one host were 15% off, with the right sign in all 61 that were over 3%. Ten of those stretches have only a harmonic value, which was 5% too high on average. With the same anharmonic shifts, HSE06 was about 4% off (mostly too high), PBEsol 6% (mostly too low) and RPBE 3%."], "members": [{"member": "-1", "note": "In r²SCAN it lies 79% above the host's phonon bands. The light atom with the largest share is H (98%), which is nearest to Zr at 2.00 Å and Zr at 2.01 Å.", "r²SCAN": 1446.0, "HSE06": 1435.0, "RPBE": 1430.0}, {"member": "+1", "note": "In r²SCAN it lies 336% above the host's phonon bands. The light atom with the largest share is H (94%), which is nearest to O at 0.98 Å and Zr at 2.38 Å.", "r²SCAN": 3512.0, "HSE06": 3575.0, "PBEsol": 3282.0, "RPBE": 3447.0}], "agreement": {"margin": 10.0, "all methods": {"on_each_member's_sign": {"agree": 2, "disagree": 0}, "on_each_pair's_order": {"agree": 1, "disagree": 0}}, "HSE06 against r²SCAN": {"on_each_member's_sign": {"agree": 2, "disagree": 0}, "on_each_pair's_order": {"agree": 1, "disagree": 0}, "mean_difference": 26.0, "mean_absolute_difference_as_percent_of_the_mean_size": 1.5, "mean_absolute_difference_in_changes_between_members_as_percent_of_their_mean_size": 3.6}, "RPBE against r²SCAN": {"on_each_member's_sign": {"agree": 2, "disagree": 0}, "on_each_pair's_order": {"agree": 1, "disagree": 0}, "mean_difference": -40.5, "mean_absolute_difference_as_percent_of_the_mean_size": 1.6, "mean_absolute_difference_in_changes_between_members_as_percent_of_their_mean_size": 2.4}}}]}